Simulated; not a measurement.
{"material": "Fm-3m Na₂Te(111) on R-3 NiTiO₃(0001)", "family": "junctions of semiconductors and insulators", "design": {"substrate": "NiTiO3", "film": "Na2Te", "fit": 1}, "method": "One abrupt interface between two stoichiometric slabs in vacuum, at 0 K, with the film strained to the substrate. Indices are on the axes of each space group's standard setting. Each crystal was relaxed beforehand in r²SCAN+rVV10 in VASP. The learned potential PET-MAD ranked its faces and endings, and with D3 chose the arrangement, and but for magnetic metals and some other magnets set the film's thinning and inner displacements and each slab's far face, which DFT holds as they are. r²SCAN+rVV10 in our DFT code (PAW, 480 eV, dipole correction) relaxed up to 6 Å on each side of the interface, and the same atoms of each slab alone, for up to three pairs of endings. The values are those of the pair with the highest work of separation less the cost of its two cuts, which is the potential's less what the bare slabs gain in DFT. Band edges are those of the unstrained bulk crystals in HSE06, plus any spin–orbit shift from r²SCAN in VASP, lined up by the atoms' potentials in each slab's middle, and followed to the interface along any field there.", "check_against_measurements": {"summary": "The valence offsets were compared with published measurements on 103 pairs, whatever face was measured, and the conduction offsets on 40, many of them derived from measured gaps. They were 0.91 and 0.93 eV off (root mean square). Half of the valence offsets were within 0.38 eV, but 19 missed by over 1 eV, and the worst by 3.9 eV. Sorted afterwards, those with a face that is said to be made neutral by a partly filled plane, or with a warning of a field, did no better than predicting no change, and those with a gap of over 6 eV were about 1.2 eV off. The work and the dipole are unchecked. About a fifth of the library was added after this comparison: most of its magnets, ordered alloys and semimetals, every crystal of over 24 atoms, and those with Pr, Nd or a noble gas.", "properties": {"valence offset": {"bar": "missed, with a mean error in a change of 0.92 eV, against a bar of 0.35 and 1.76 for predicting no change", "least_change_taken_as_resolved": "0.95 eV"}, "conduction offset": {"bar": "missed, with a mean error in a change of 0.70 eV, against a bar of 0.35 and 1.42 for predicting no change", "least_change_taken_as_resolved": "0.95 eV"}}}, "known_limit": "Our DFT code often warns that a k-mesh, which is shifted off Γ, lacks the crystal's symmetry. For 107 bulk crystals with that warning, the HSE06 gaps were within 0.1 eV of VASP's. Its effect on the slabs is untested.", "warnings": ["HSE06 can miss a magnet's gap by over 1 eV. It makes those of iron(III)'s and chromium(III)'s oxides too wide, and those of manganese(II)'s compounds too narrow.", "Nothing tests how far the two crystals would react in time, or whether this interface could be grown. Other faces, endings or oxygen contents can give very different values."], "substrate": {"formula": "NiTiO3", "space_group": "R-3", "lattice_lengths_A": [5.018, 5.018, 13.658], "face": "(0001)", "cells_in_the_ending": 1, "outer_planes_before_relaxing": "Ni, O₃ at 0.9 Å, Ti at 1.7 Å, Ti at 2.4 Å", "on_the_relaxed_bare_face": "each element's outermost atom lies at a depth of 0.0 Å for Ni, 0.5 Å for O and 1.3 Å for Ti", "hse06_gap_eV": 4.17, "r2scan_rvv10_gap_without_spin_orbit_coupling_eV": 2.34, "spin_orbit_coupling_included": false, "bare_ionisation_energy_eV": 6.54, "bare_electron_affinity_eV": 2.37}, "film": {"formula": "Na2Te", "space_group": "Fm-3m", "lattice_lengths_A": [7.223, 7.223, 7.223], "face": "(111)", "cells_in_the_ending": 1, "outer_planes_before_relaxing": "Na, Te at 1.0 Å, Na at 2.1 Å", "on_the_relaxed_bare_face": "each element's outermost atom lies at a depth of 0.0 Å for Na and 0.9 Å for Te", "note": "The lattice lengths are the unstrained crystal's, and the bare levels the strained film's.", "hse06_gap_eV": 2.72, "r2scan_rvv10_gap_without_spin_orbit_coupling_eV": 2.66, "spin_orbit_coupling_included": true, "bare_ionisation_energy_eV": 4.21, "bare_electron_affinity_eV": 1.49}, "fit": "1 cell of Na₂Te(111) on 1 of NiTiO₃(0001), with [1-10] along [2-1-10], in 21.8 Å² and 55 atoms; the film is strained by −1.8% and −1.8% in the plane and +1.2% along its normal", "values": {"valence_offset_eV": 0.96, "conduction_offset_eV": -0.49, "work_of_separation_J_per_m2": 1.31, "shortest_distance_across_A": 2.39, "interface_dipole_eV": -1.36, "alignment": "straddling (type I), with the lower conduction edge in Na₂Te and the higher valence edge in Na₂Te"}, "standard_errors": {}, "definitions": {"valence_offset_eV": "The film's valence edge less the substrate's.", "conduction_offset_eV": "The film's conduction edge less the substrate's.", "work_of_separation_J_per_m2": "The energy to part the interface into two relaxed slabs, with the film still strained.", "shortest_distance_across_A": "The shortest distance between an atom of the substrate and one of the film.", "interface_dipole_eV": "How far joining raises the film's levels against the substrate's, from where a common vacuum level puts them."}, "search": ["the learned potential PET-MAD, with D3's dispersion, relaxed 32 placings, and has a work of separation of 1.36 J/m² for this one", "NiTiO₃ ends, before relaxing and in one cell of its face, in Ni, O₃ at 0.9 Å, Ti at 1.7 Å, Ti at 2.4 Å", "Na₂Te ends, before relaxing and in one cell of its face, in Na, Te at 1.0 Å, Na at 2.1 Å", "the potential has no spin, and was given Mg in place of Ni"], "other_endings": [], "bonding": "shortest distance across 2.39 Å (Na–O, the film's atom first); contacts within 1.17 times their covalent radii and 0.7 Å of both atoms' shortest: Na–O 13.8 per nm² at 2.39 Å, Te–Ni 4.6 per nm² at 2.63 Å", "magnetism": ["bulk NiTiO₃ is antiferromagnetic, with 1.6 µB on Ni, which came lowest from 8 collinear starts in VASP's r²SCAN before it was relaxed, by 3 meV for each magnetic atom; longer and non-collinear orders weren't tried, and the real crystal's may differ", "in our DFT code's spheres, which differ from VASP's, its magnetic atoms nearest the interface have 1.5 µB on Ni, against 1.5 µB on Ni at the bare face; inside the slab they have 1.6 µB on Ni", "NiTiO₃'s cells are counted as magnetic ones, and its slab's moments needn't cancel", "with spins started as in the bulk, the joined cell has 0.0 µB, and its parts 0.0"], "moments_of_the_structures_atoms_bohr_magnetons": [1.55, 0.08, 0.08, 0.08, 0.01, -0.04, -0.07, -0.07, -0.07, -1.62, -1.63, -0.07, -0.07, -0.07, -0.04, 0.05, 0.07, 0.07, 0.07, 1.61, 1.61, 0.07, 0.07, 0.07, 0.05, -0.04, -0.07, -0.07, -0.07, -1.62, -1.62, -0.07, -0.07, -0.07, -0.05, 0.0, 0.06, 0.06, 0.06, 1.53, -0.0, -0.0, -0.0, 0.0, 0.0, 0.0, 0.0, 0.0, 0.0, 0.0, 0.0, -0.0, 0.01, 0.03, -0.0], "structure": {"cell_A": [[5.018, 0.0, 0.0], [2.509, 4.346, 0.0], [0.0, 0.0, 51.2]], "symbols": "Ni O O O Ti Ti O O O Ni Ni O O O Ti Ti O O O Ni Ni O O O Ti Ti O O O Ni Ni O O O Ti Ti O O O Ni Na Te Na Na Te Na Na Te Na Na Te Na Na Te Na", "substrate_atoms": 40, "positions_from_the_learned_potential_A": [[2.51, 1.45, 6.88], [6.64, 3.08, 7.24], [4.36, 1.4, 7.24], [4.05, 4.21, 7.23], [5.02, 2.9, 8.07], [7.53, 4.35, 8.57], [5.86, 4.21, 9.44], [5.74, 1.51, 9.44], [3.46, 2.97, 9.44], [2.51, 1.45, 10.4], [5.02, 2.9, 10.93], [1.69, 0.14, 11.87], [1.79, 2.81, 11.87], [4.05, 1.39, 11.87], [2.51, 4.35, 12.67], [2.51, 1.45, 13.28], [0.82, 1.31, 14.08], [3.23, 2.98, 14.08], [3.48, 0.06, 14.08], [5.02, 2.9, 15.02], [5.02, 0.0, 15.48], [4.2, 1.59, 16.42], [4.3, 4.26, 16.42], [6.56, 2.84, 16.42], [2.51, 1.45, 17.22], [5.02, 2.9, 17.84], [3.33, 2.76, 18.63], [3.23, 0.09, 18.63], [0.97, 1.51, 18.63], [5.02, 0.0, 19.55], [2.51, 1.45, 20.09], [6.69, 3.04, 21.05], [4.31, 1.38, 21.05], [4.06, 4.27, 21.05], [5.02, 2.9, 21.88], [2.51, 4.34, 22.43], [5.89, 4.17, 23.26], [5.68, 1.5, 23.26], [3.48, 3.02, 23.26], [2.51, 1.45, 23.83], [5.03, 2.91, 44.32], [0.01, 0.01, 43.39], [2.52, 1.46, 42.26], [0.0, 0.0, 40.22], [2.52, 1.45, 39.14], [5.02, 2.9, 38.06], [2.52, 1.45, 35.99], [5.02, 2.9, 34.92], [0.01, 0.01, 33.84], [5.02, 2.9, 31.77], [0.01, 0.01, 30.7], [2.52, 1.46, 29.68], [0.0, 0.0, 27.55], [2.51, 1.45, 26.59], [5.02, 2.9, 25.11]], "relaxed_positions_A": [[2.51, 1.45, 6.88], [6.64, 3.08, 7.24], [4.36, 1.4, 7.24], [4.05, 4.21, 7.23], [5.02, 2.9, 8.07], [7.53, 4.35, 8.57], [5.86, 4.21, 9.44], [5.74, 1.51, 9.44], [3.46, 2.97, 9.44], [2.51, 1.45, 10.4], [5.02, 2.9, 10.93], [1.69, 0.14, 11.87], [1.79, 2.81, 11.87], [4.05, 1.39, 11.87], [2.51, 4.35, 12.67], [2.51, 1.45, 13.28], [0.82, 1.31, 14.08], [3.23, 2.98, 14.08], [3.48, 0.06, 14.08], [5.02, 2.9, 15.02], [5.02, 0.0, 15.48], [4.2, 1.59, 16.42], [4.3, 4.26, 16.42], [6.56, 2.84, 16.42], [2.51, 1.45, 17.22], [5.02, 2.9, 17.84], [3.33, 2.76, 18.63], [3.23, 0.09, 18.63], [0.97, 1.51, 18.63], [5.02, -0.0, 19.59], [2.51, 1.45, 20.03], [6.69, 3.04, 20.99], [4.3, 1.38, 20.99], [4.06, 4.28, 20.99], [5.02, 2.9, 21.83], [2.51, 4.35, 22.38], [5.86, 4.22, 23.2], [5.74, 1.51, 23.2], [3.45, 2.97, 23.2], [2.51, 1.45, 23.91], [5.03, 2.91, 44.35], [0.01, 0.01, 43.42], [2.52, 1.46, 42.29], [0.0, 0.0, 40.25], [2.51, 1.45, 39.17], [5.02, 2.9, 38.09], [2.51, 1.45, 36.02], [5.02, 2.9, 34.95], [0.0, 0.01, 33.87], [5.02, 2.9, 31.8], [0.0, 0.01, 30.73], [2.51, 1.45, 29.67], [0.0, 0.0, 27.54], [2.51, 1.45, 26.54], [5.02, 2.9, 25.0]], "largest_force_eV_per_A": 0.047}, "run_times": ["structure search with the learned potential PET-MAD and D3 (55 atoms): 154 s on 16 vCPUs (AMD EPYC).", "r²SCAN+rVV10 potentials and edges of a bulk crystal in our DFT code, 2 runs (3 to 20 atoms): 5 to 50 s each on 16 vCPUs (AMD EPYC, Intel Xeon).", "HSE06 band edges of a bulk crystal in our DFT code (20 atoms): 26 s on 60 vCPUs (Intel Xeon).", "HSE06 band edges of a bulk crystal in our DFT code (3 atoms): 6 s on 16 vCPUs (AMD EPYC).", "r²SCAN+rVV10 relaxation of a slab in our DFT code, 3 runs (15 to 55 atoms): 22 to 320 s each on 16 vCPUs (AMD EPYC, Intel Xeon).", "r²SCAN+rVV10 single point of a slab in our DFT code, 3 runs (15 to 55 atoms): 19 to 246 s each on 16 vCPUs (Intel Xeon)."]}